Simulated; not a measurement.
{"material": "Fm-3m Ag(110) on Fdd2 Ba₃P₄(010)", "family": "metals on semiconductors and insulators", "design": {"substrate": "Ba3P4", "film": "Ag", "fit": 1}, "method": "One abrupt interface between two stoichiometric slabs in vacuum, at 0 K, with the film strained to the substrate. Indices are on the axes of each space group's standard setting. Each crystal was relaxed beforehand in r²SCAN+rVV10 in VASP. The learned potential PET-MAD ranked its faces and endings, and with D3 chose the arrangement, and but for magnetic metals and some other magnets set the film's thinning and inner displacements and each slab's far face, which DFT holds as they are. r²SCAN+rVV10 in our DFT code (PAW, 480 eV, dipole correction) relaxed up to 6 Å on each side of the interface, and the same atoms of each slab alone, for up to three pairs of endings. The values are those of the pair with the highest work of separation less the cost of its two cuts, which is the potential's less what the bare slabs gain in DFT. Band edges are those of the unstrained bulk crystals in HSE06, plus any spin–orbit shift from r²SCAN in VASP, lined up by the atoms' potentials in each slab's middle, and followed to the interface along any field there.", "check_against_measurements": {"summary": "The barriers were compared with published measurements on 249 pairs, whatever face was measured and with a pair's two barriers related by its measured gap, and were 0.45 eV off for electrons and 0.53 for holes (root mean square), with the largest misses on wide gaps. Their differences between two substrates under one metal beat predicting none, though for electrons only narrowly without the gaps of over 5 eV, but those between two metals on one substrate didn't: they were 0.44 eV off against 0.38, though 70% of those measured at 0.2 eV or more had the right sign. The works were compared with those of 62 pairs, mostly from liquid drops on ceramics or glass and then raised by 28% (the median by which the solid metals' calculated surface energies exceed their liquids' measured surface tensions), and were 0.76 J/m² too high on average, most of all on nitrides, SiC and diamond, and their differences were worse than predicting none (1.04 against 0.54 J/m²). The dipole is unchecked. Where two metals' barriers were calculated to differ by 0.65 eV or more, the measured difference was typically a third of that, so a ranking of metals is the calculation's, and may not hold in real contacts. The 25 electron barriers that were calculated at 0.6 eV or less, with 1.5 eV or more for holes, were 0.5 eV too low on average. About a fifth of the library was added after this comparison: most of its magnets, ordered alloys and semimetals, every crystal of over 24 atoms, and those with Pr, Nd or a noble gas. Eleven electron barriers with those metals, seven of them Cr's, were then 0.77 eV off, or 0.43 without Cr on BN, which was 2.2 eV too low. Three more were stopped unfinished.", "properties": {"electron barrier": {"bar": "missed, with an error in a change of substrate of 0.63 eV, against a bar of 0.40 and 1.31 for predicting no change", "least_change_taken_as_resolved": "0.65 eV"}, "hole barrier": {"bar": "missed, with an error in a change of substrate of 0.80 eV, against a bar of 0.40 and 1.71 for predicting no change", "least_change_taken_as_resolved": "0.8 eV"}}, "failed": {"a barrier's change between two metals on one substrate": "an error of 0.44 eV, against a bar of 0.40 and 0.38 for predicting no change", "work of separation": "an error in a change of 1.04 J/m², against a bar of 0.45 and 0.54 for predicting no change"}}, "known_limit": "Against measurements of liquid metals on crystals with a gap, this method's works of separation did worse than predicting no change. They are those of ideal, clean faces, and can be many times the measured ones, above all on diamond, SiC and nitrides. Our DFT code often warns that a k-mesh, which is shifted off Γ, lacks the crystal's symmetry. For 107 bulk crystals with that warning, the HSE06 gaps were within 0.1 eV of VASP's. Its effect on the slabs is untested.", "warnings": ["Nothing tests how far the two crystals would react in time, or whether this interface could be grown. Other faces, endings or oxygen contents can give very different values."], "caution": "Some of these results are doubtful; see the notes after them.", "substrate": {"formula": "Ba3P4", "space_group": "Fdd2", "lattice_lengths_A": [14.824, 18.217, 6.184], "face": "(010)", "cells_in_the_ending": 1, "outer_planes_before_relaxing": "BaP, BaP₂ at 1.5 Å, BaP at 2.9 Å", "on_the_relaxed_bare_face": "each element's outermost atom lies at a depth of 0.0 Å for Ba and 0.1 Å for P", "hse06_gap_eV": 1.07, "r2scan_rvv10_gap_without_spin_orbit_coupling_eV": 0.64, "spin_orbit_coupling_included": true, "bare_ionisation_energy_eV": 3.34, "bare_electron_affinity_eV": 2.27}, "film": {"formula": "Ag", "space_group": "Fm-3m", "lattice_lengths_A": [4.083, 4.083, 4.083], "face": "(110)", "cells_in_the_ending": 1, "outer_planes_before_relaxing": "Ag, Ag at 1.4 Å, Ag at 2.9 Å", "note": "The lattice lengths are the unstrained crystal's, and the bare levels the strained film's.", "bare_work_function_eV": 4.23}, "fit": "8 cells of Ag(110) on 2 of Ba₃P₄(010), with [001] along [101], in 91.7 Å² and 134 atoms; the film is strained by +1.9% and −4.6% in the plane and +2.0% along its normal", "values": {"electron_barrier_eV": 0.36, "hole_barrier_eV": 0.71, "work_of_separation_J_per_m2": 0.97, "shortest_distance_across_A": 2.45, "interface_dipole_eV": 1.59}, "standard_errors": {}, "definitions": {"electron_barrier_eV": "The substrate's conduction edge less the Fermi level.", "hole_barrier_eV": "The Fermi level less the substrate's valence edge.", "work_of_separation_J_per_m2": "The energy to part the interface into two relaxed slabs, with the film still strained.", "shortest_distance_across_A": "The shortest distance between an atom of the substrate and one of the film.", "interface_dipole_eV": "How far joining raises the film's levels against the substrate's, from where a common vacuum level puts them."}, "search": ["the learned potential PET-MAD, with D3's dispersion, relaxed 32 placings, and has a work of separation of 1.04 J/m² for this one", "Ba₃P₄ ends, before relaxing and in one cell of its face, in BaP, BaP₂ at 1.5 Å, BaP at 2.9 Å"], "other_endings": [], "bonding": "shortest distance across 2.45 Å (Ag–P, the film's atom first); contacts within 1.17 times their covalent radii and 0.7 Å of both atoms' shortest: Ag–P 4.4 per nm² at 2.45–2.70 Å, Ag–Ba 7.6 per nm² at 2.97–3.94 Å", "structure": {"cell_A": [[3.092, 7.412, 0.0], [-9.276, 7.412, 0.0], [0.0, 0.0, 48.0]], "symbols": "Ba P P Ba P P Ba Ba P P Ba P P Ba Ba P P Ba P P Ba Ba P P Ba P P Ba Ba P P Ba P P Ba Ba P P Ba P P Ba Ba P P Ba P P Ba Ba P P Ba P P Ba Ba P P Ba P P Ba Ba P P Ba P P Ba Ag Ag Ag Ag Ag Ag Ag Ag Ag Ag Ag Ag Ag Ag Ag Ag Ag Ag Ag Ag Ag Ag Ag Ag Ag Ag Ag Ag Ag Ag Ag Ag Ag Ag Ag Ag Ag Ag Ag Ag Ag Ag Ag Ag Ag Ag Ag Ag Ag Ag Ag Ag Ag Ag Ag Ag Ag Ag Ag Ag Ag Ag Ag Ag", "substrate_atoms": 70, "positions_from_the_learned_potential_A": [[-7.52, 11.29, 7.3], [-1.36, 5.07, 7.36], [-0.04, 6.25, 8.7], [-6.14, 14.69, 8.93], [-6.21, 8.54, 8.64], [-7.56, 9.7, 10.04], [-1.42, 3.57, 10.24], [0.05, 7.35, 11.79], [-6.05, 13.37, 11.9], [-1.58, 4.86, 13.25], [-7.73, 11.12, 13.3], [-4.68, 9.96, 13.36], [-6.05, 8.85, 14.7], [-9.22, 7.49, 14.78], [-1.49, 3.78, 16.38], [1.68, 5.14, 16.46], [-6.22, 13.67, 17.8], [-6.18, 7.41, 17.86], [-0.04, 1.15, 17.91], [-4.51, 9.68, 19.25], [-7.68, 11.04, 19.34], [-3.04, 7.33, 20.93], [0.13, 5.98, 21.02], [1.51, 4.86, 22.36], [-1.54, 3.71, 22.41], [-7.77, 9.96, 22.47], [0.12, 1.46, 23.82], [-6.23, 7.43, 23.92], [-7.6, 11.23, 25.43], [-1.38, 5.23, 25.48], [0.02, 6.29, 26.91], [-6.19, 14.6, 27.58], [-6.24, 8.5, 26.93], [-7.54, 9.72, 28.2], [-1.28, 3.68, 28.16], [-4.43, 3.88, 7.3], [-4.45, 12.48, 7.36], [-6.22, 6.25, 8.7], [-3.05, 7.27, 8.93], [-0.02, 8.54, 8.64], [-1.38, 9.7, 10.04], [-4.51, 10.98, 10.24], [-6.13, 7.35, 11.79], [-2.96, 5.96, 11.9], [-4.68, 12.27, 13.25], [-4.63, 3.71, 13.3], [-1.58, 2.55, 13.36], [0.13, 8.85, 14.7], [-3.04, 7.49, 14.78], [-4.58, 11.2, 16.38], [-4.51, 5.14, 16.46], [-3.13, 6.26, 17.8], [0.0, 7.41, 17.86], [-3.13, 8.57, 17.91], [-1.42, 2.27, 19.25], [-1.49, 11.04, 19.34], [-6.13, 14.75, 20.93], [-6.05, 5.98, 21.02], [-4.68, 4.86, 22.36], [-4.63, 11.12, 22.41], [-1.58, 9.96, 22.47], [-2.96, 8.86, 23.81], [0.15, 7.55, 23.87], [-4.61, 3.75, 25.53], [-4.53, 12.47, 25.78], [-6.2, 6.22, 27.02], [-3.12, 7.45, 26.77], [0.01, 8.51, 27.01], [-1.41, 9.39, 28.47], [-4.44, 10.65, 28.58], [-0.14, 8.55, 40.7], [0.44, 6.24, 39.32], [-0.13, 8.56, 37.81], [0.44, 6.24, 36.35], [-0.15, 8.55, 34.86], [0.4, 6.2, 33.38], [-0.15, 8.52, 31.94], [0.53, 6.3, 30.31], [-1.68, 4.85, 40.7], [-1.1, 2.53, 39.32], [-1.68, 4.85, 37.81], [-1.11, 2.53, 36.35], [-1.69, 4.89, 34.87], [-1.09, 2.59, 33.51], [-1.68, 4.97, 31.68], [-1.06, 2.41, 30.82], [-4.39, 5.78, 40.7], [-3.81, 3.46, 39.32], [-4.38, 5.78, 37.81], [-3.81, 3.46, 36.35], [-4.38, 5.77, 34.85], [-3.76, 3.48, 33.35], [-4.4, 5.71, 31.81], [-3.83, 3.42, 30.38], [-2.84, 9.48, 40.7], [-2.26, 7.17, 39.32], [-2.84, 9.48, 37.81], [-2.27, 7.17, 36.35], [-2.83, 9.47, 34.87], [-2.3, 7.17, 33.31], [-2.83, 9.6, 31.92], [-2.14, 7.41, 30.22], [-7.09, 6.7, 40.7], [-3.42, 11.8, 39.32], [-7.09, 6.7, 37.81], [-3.42, 11.8, 36.35], [-7.1, 6.72, 34.89], [-3.4, 11.8, 33.44], [-7.07, 6.64, 31.99], [-6.14, 6.0, 29.51], [-5.55, 10.41, 40.7], [-4.97, 8.09, 39.32], [-5.54, 10.41, 37.81], [-4.97, 8.09, 36.35], [-5.55, 10.39, 34.91], [-4.97, 8.08, 33.44], [-5.52, 10.44, 32.0], [-4.84, 8.13, 30.64], [2.57, 7.63, 40.7], [-6.13, 12.72, 39.32], [2.57, 7.63, 37.81], [-6.13, 12.73, 36.35], [2.55, 7.63, 34.9], [-6.13, 12.69, 33.48], [2.57, 7.54, 32.02], [-6.03, 12.77, 30.55], [1.02, 3.92, 40.7], [-7.67, 9.02, 39.32], [1.03, 3.92, 37.81], [-7.68, 9.02, 36.35], [1.02, 3.93, 34.88], [-7.69, 9.04, 33.38], [1.06, 3.98, 31.83], [-7.62, 8.93, 30.5]], "relaxed_positions_A": [[-7.52, 11.29, 7.3], [-1.36, 5.07, 7.36], [-0.04, 6.25, 8.7], [-6.14, 14.69, 8.93], [-6.21, 8.54, 8.64], [-7.56, 9.7, 10.04], [-1.42, 3.57, 10.24], [0.05, 7.35, 11.79], [-6.05, 13.37, 11.9], [-1.58, 4.86, 13.25], [-7.73, 11.12, 13.3], [-4.68, 9.96, 13.36], [-6.05, 8.85, 14.7], [-9.22, 7.49, 14.78], [-1.49, 3.78, 16.38], [1.68, 5.14, 16.46], [-6.22, 13.67, 17.8], [-6.18, 7.41, 17.86], [-0.04, 1.15, 17.91], [-4.51, 9.68, 19.25], [-7.68, 11.04, 19.34], [-3.04, 7.33, 20.93], [0.13, 5.98, 21.02], [1.51, 4.86, 22.36], [-1.54, 3.71, 22.41], [-7.77, 9.96, 22.47], [0.11, 1.44, 23.78], [-6.24, 7.42, 23.91], [-7.61, 11.2, 25.42], [-1.37, 5.18, 25.47], [0.03, 6.28, 26.86], [-6.19, 14.61, 27.51], [-6.24, 8.5, 26.92], [-7.57, 9.71, 28.2], [-1.26, 3.72, 28.2], [-4.43, 3.88, 7.3], [-4.45, 12.48, 7.36], [-6.22, 6.25, 8.7], [-3.05, 7.27, 8.93], [-0.02, 8.54, 8.64], [-1.38, 9.7, 10.04], [-4.51, 10.98, 10.24], [-6.13, 7.35, 11.79], [-2.96, 5.96, 11.9], [-4.68, 12.27, 13.25], [-4.63, 3.71, 13.3], [-1.58, 2.55, 13.36], [0.13, 8.85, 14.7], [-3.04, 7.49, 14.78], [-4.58, 11.2, 16.38], [-4.51, 5.14, 16.46], [-3.13, 6.26, 17.8], [0.0, 7.41, 17.86], [-3.13, 8.57, 17.91], [-1.42, 2.27, 19.25], [-1.49, 11.04, 19.34], [-6.13, 14.75, 20.93], [-6.05, 5.98, 21.02], [-4.68, 4.86, 22.36], [-4.63, 11.12, 22.41], [-1.58, 9.96, 22.47], [-2.98, 8.85, 23.8], [0.14, 7.53, 23.87], [-4.62, 3.72, 25.54], [-4.53, 12.43, 25.78], [-6.19, 6.22, 26.97], [-3.12, 7.42, 26.78], [-0.02, 8.52, 27.04], [-1.46, 9.37, 28.52], [-4.5, 10.69, 28.62], [-0.13, 8.57, 40.75], [0.45, 6.25, 39.37], [-0.12, 8.57, 37.86], [0.45, 6.25, 36.4], [-0.14, 8.57, 34.89], [0.4, 6.22, 33.42], [-0.14, 8.52, 31.98], [0.54, 6.31, 30.38], [-1.68, 4.86, 40.75], [-1.09, 2.55, 39.37], [-1.67, 4.86, 37.86], [-1.1, 2.55, 36.4], [-1.69, 4.9, 34.89], [-1.08, 2.6, 33.55], [-1.67, 4.99, 31.7], [-1.05, 2.44, 30.87], [-4.38, 5.79, 40.75], [-3.8, 3.47, 39.37], [-4.38, 5.79, 37.86], [-3.8, 3.47, 36.4], [-4.38, 5.78, 34.87], [-3.76, 3.5, 33.37], [-4.38, 5.71, 31.79], [-3.82, 3.39, 30.42], [-2.84, 9.49, 40.75], [-2.25, 7.18, 39.37], [-2.83, 9.5, 37.86], [-2.26, 7.18, 36.4], [-2.82, 9.49, 34.9], [-2.3, 7.17, 33.35], [-2.82, 9.59, 31.96], [-2.13, 7.42, 30.25], [-7.09, 6.72, 40.75], [-3.41, 11.81, 39.37], [-7.08, 6.72, 37.86], [-3.42, 11.81, 36.4], [-7.09, 6.73, 34.9], [-3.38, 11.82, 33.45], [-7.06, 6.65, 31.98], [-6.12, 6.08, 29.46], [-5.54, 10.42, 40.75], [-4.96, 8.11, 39.37], [-5.54, 10.42, 37.86], [-4.96, 8.11, 36.4], [-5.53, 10.4, 34.94], [-4.96, 8.09, 33.47], [-5.52, 10.46, 32.02], [-4.84, 8.14, 30.69], [2.58, 7.64, 40.75], [-6.12, 12.74, 39.37], [2.58, 7.64, 37.86], [-6.12, 12.74, 36.4], [2.56, 7.63, 34.93], [-6.12, 12.7, 33.51], [2.58, 7.56, 32.07], [-6.05, 12.82, 30.57], [1.03, 3.94, 40.75], [-7.66, 9.03, 39.37], [1.03, 3.94, 37.86], [-7.67, 9.03, 36.4], [1.03, 3.94, 34.9], [-7.68, 9.05, 33.4], [1.07, 3.99, 31.87], [-7.6, 8.96, 30.52]], "largest_force_eV_per_A": 0.013}, "notes_on_the_results": {"warnings": ["The joined cell has rearranged, moving an atom of Ag in Ag by 2.0 Å, and another search could end elsewhere."]}, "run_times": ["structure search with the learned potential PET-MAD and D3 (134 atoms): 125 s on 16 vCPUs (Intel Xeon).", "r²SCAN+rVV10 potentials and edges of a bulk crystal in our DFT code (14 atoms): 18 s on 16 vCPUs (Intel Xeon).", "HSE06 band edges of a bulk crystal in our DFT code (14 atoms): 19 s on 16 vCPUs (AMD EPYC).", "r²SCAN+rVV10 relaxation of a slab in our DFT code, 3 runs (64 to 134 atoms): 72 to 407 s each on 16 vCPUs (Intel Xeon).", "r²SCAN+rVV10 single point of a slab in our DFT code, 3 runs (64 to 134 atoms): 101 to 496 s each on 16 vCPUs (AMD EPYC)."]}